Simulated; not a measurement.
{"series": "Selective deposition: each precursor on a layer of SiMe₃(NHSiMe₃) [hexamethyldisilazane] on amorphous SiO₂ with 4.1 OH per nm²", "what_changes": "the precursor", "about": "These values are gathered from the members' own records, and the series may have further members that aren't given here. A pair of members is compared in the methods that have both. The methods disagree on it if two put it in opposite orders, each by more than any stated margin, and it's otherwise too close to tell if one is within that margin. Signs are counted likewise. A percentage is null where the mean size is within the margin. Agreement between methods doesn't show that they're right.", "quantities": [{"quantity": "the whole precursor's adsorption energy on the full layer, in eV", "methods_and_checks": ["Plane-wave PAW DFT on slabs in the DFT code. Learned potentials proposed the structures, r²SCAN+rVV10 converged them, and any other method is a single point on those. Energies have no zero-point terms. Each member has the fastest of its searched reactions, by transition-state theory at 250 °C and 10 Pa, so the sort can change along the series. A product can fall back until its by-product leaves, or until a further step uses it up, which is assumed to take a second. An H atom that splits off an arriving molecule on a metal is assumed not to return. The layer is one packing in a small periodic cell, on an ideal slab, and a missing molecule repeats in every cell. A real layer has a range of gaps, and boundaries and dirt, and can spread aside to make room. A co-reactant can also change it, as by hydrolysing a silane's remaining ligands. So these numbers don't say whether a real film grows. No barrier in a layer has been checked against a measurement. Forty cases on layers were searched again, from another seed and with twice the effort. In r²SCAN+rVV10, 76 bound states moved by 0.06 eV on average (5% of the binding), and three were lower by 0.2 to 0.9 eV. 126 reactions' tops moved by 0.15 eV (13% of their mean distance from the gas's level): 12 were lower by 0.2 to 1.3 eV, and 14 higher by 0.2 to 1.0. So the fastest rate at 250 °C moved over a hundredfold on 17 of 75 faces. Both searches share their potentials and their rules for sites, and can miss the same path. These are calculated steps on ideal slabs, and no forecast of whether or where a film grows, even where the methods agree. A rule that we built on such steps called 22 of 50 published cases of selective deposition rightly (44%), where always saying “no selectivity” gets 25."], "members": [{"member": "MoO₂Cl₂ [dichlorodioxomolybdenum]", "r²SCAN+rVV10": -0.42, "rev-vdW-DF2": -0.33, "optB88-vdW": -0.54, "HSE06-D3(BJ)": -0.55, "ωB97M-V": -0.47}, {"member": "Ru(EtCp)₂ [bis(ethylcyclopentadienyl)ruthenium]", "r²SCAN+rVV10": -0.61, "rev-vdW-DF2": -0.48, "optB88-vdW": -0.81, "HSE06-D3(BJ)": -0.61, "ωB97M-V": -0.75}], "agreement": {"margin": 0.1, "all methods": {"on_each_member's_sign": {"agree": 2, "disagree": 0}, "on_each_pair's_order": {"agree": 0, "disagree": 0, "too_close_to_tell": 1}}, "rev-vdW-DF2 against r²SCAN+rVV10": {"on_each_member's_sign": {"agree": 2, "disagree": 0}, "on_each_pair's_order": {"agree": 1, "disagree": 0}, "mean_difference": 0.11, "mean_absolute_difference_as_percent_of_the_mean_size": 21.4, "mean_absolute_difference_in_changes_between_members_as_percent_of_their_mean_size": 21.1}, "optB88-vdW against r²SCAN+rVV10": {"on_each_member's_sign": {"agree": 2, "disagree": 0}, "on_each_pair's_order": {"agree": 1, "disagree": 0}, "mean_difference": -0.16, "mean_absolute_difference_as_percent_of_the_mean_size": 31.1, "mean_absolute_difference_in_changes_between_members_as_percent_of_their_mean_size": 42.1}, "HSE06-D3(BJ) against r²SCAN+rVV10": {"on_each_member's_sign": {"agree": 2, "disagree": 0}, "on_each_pair's_order": {"agree": 0, "disagree": 0, "too_close_to_tell": 1}, "mean_difference": -0.065, "mean_absolute_difference_as_percent_of_the_mean_size": 12.6, "mean_absolute_difference_in_changes_between_members_as_percent_of_their_mean_size": 68.4}, "ωB97M-V against r²SCAN+rVV10": {"on_each_member's_sign": {"agree": 2, "disagree": 0}, "on_each_pair's_order": {"agree": 1, "disagree": 0}, "mean_difference": -0.095, "mean_absolute_difference_as_percent_of_the_mean_size": 18.4, "mean_absolute_difference_in_changes_between_members_as_percent_of_their_mean_size": 47.4}}}, {"quantity": "the energy of the fastest reaction's top on the full layer, from the reactants, in eV", "methods_and_checks": ["Plane-wave PAW DFT on slabs in the DFT code. Learned potentials proposed the structures, r²SCAN+rVV10 converged them, and any other method is a single point on those. Energies have no zero-point terms. Each member has the fastest of its searched reactions, by transition-state theory at 250 °C and 10 Pa, so the sort can change along the series. A product can fall back until its by-product leaves, or until a further step uses it up, which is assumed to take a second. An H atom that splits off an arriving molecule on a metal is assumed not to return. The layer is one packing in a small periodic cell, on an ideal slab, and a missing molecule repeats in every cell. A real layer has a range of gaps, and boundaries and dirt, and can spread aside to make room. A co-reactant can also change it, as by hydrolysing a silane's remaining ligands. So these numbers don't say whether a real film grows. No barrier in a layer has been checked against a measurement. Forty cases on layers were searched again, from another seed and with twice the effort. In r²SCAN+rVV10, 76 bound states moved by 0.06 eV on average (5% of the binding), and three were lower by 0.2 to 0.9 eV. 126 reactions' tops moved by 0.15 eV (13% of their mean distance from the gas's level): 12 were lower by 0.2 to 1.3 eV, and 14 higher by 0.2 to 1.0. So the fastest rate at 250 °C moved over a hundredfold on 17 of 75 faces. Both searches share their potentials and their rules for sites, and can miss the same path. These are calculated steps on ideal slabs, and no forecast of whether or where a film grows, even where the methods agree. A rule that we built on such steps called 22 of 50 published cases of selective deposition rightly (44%), where always saying “no selectivity” gets 25."], "members": [{"member": "MoO₂Cl₂ [dichlorodioxomolybdenum]", "note": "O–H* + MoO₂Cl₂ → O–MoO₂Cl* + HCl.", "r²SCAN+rVV10": 0.72, "rev-vdW-DF2": 0.99, "optB88-vdW": 0.72, "HSE06-D3(BJ)": 0.7, "ωB97M-V": 0.68}, {"member": "Ru(EtCp)₂ [bis(ethylcyclopentadienyl)ruthenium]", "note": "O–[C₃H₉Si]* + Ru(EtCp)₂ → O–Ru(EtCp)* + [C₃H₉Si]EtCp, where the inhibitor's group is in square brackets. Its top is a constrained structure, and no saddle.", "r²SCAN+rVV10": 3.55, "rev-vdW-DF2": 3.64, "optB88-vdW": 3.29, "HSE06-D3(BJ)": 3.78, "ωB97M-V": 3.57}], "agreement": {"margin": 0.1, "all methods": {"on_each_member's_sign": {"agree": 2, "disagree": 0}, "on_each_pair's_order": {"agree": 1, "disagree": 0}}, "rev-vdW-DF2 against r²SCAN+rVV10": {"on_each_member's_sign": {"agree": 2, "disagree": 0}, "on_each_pair's_order": {"agree": 1, "disagree": 0}, "mean_difference": 0.18, "mean_absolute_difference_as_percent_of_the_mean_size": 8.4, "mean_absolute_difference_in_changes_between_members_as_percent_of_their_mean_size": 6.4}, "optB88-vdW against r²SCAN+rVV10": {"on_each_member's_sign": {"agree": 2, "disagree": 0}, "on_each_pair's_order": {"agree": 1, "disagree": 0}, "mean_difference": -0.13, "mean_absolute_difference_as_percent_of_the_mean_size": 6.1, "mean_absolute_difference_in_changes_between_members_as_percent_of_their_mean_size": 9.2}, "HSE06-D3(BJ) against r²SCAN+rVV10": {"on_each_member's_sign": {"agree": 2, "disagree": 0}, "on_each_pair's_order": {"agree": 1, "disagree": 0}, "mean_difference": 0.105, "mean_absolute_difference_as_percent_of_the_mean_size": 5.9, "mean_absolute_difference_in_changes_between_members_as_percent_of_their_mean_size": 8.8}, "ωB97M-V against r²SCAN+rVV10": {"on_each_member's_sign": {"agree": 2, "disagree": 0}, "on_each_pair's_order": {"agree": 1, "disagree": 0}, "mean_difference": -0.01, "mean_absolute_difference_as_percent_of_the_mean_size": 1.4, "mean_absolute_difference_in_changes_between_members_as_percent_of_their_mean_size": 2.1}}}, {"quantity": "the whole precursor's adsorption energy on the layer with one molecule missing, in eV", "methods_and_checks": ["Plane-wave PAW DFT on slabs in the DFT code. Learned potentials proposed the structures, r²SCAN+rVV10 converged them, and any other method is a single point on those. Energies have no zero-point terms. Each member has the fastest of its searched reactions, by transition-state theory at 250 °C and 10 Pa, so the sort can change along the series. A product can fall back until its by-product leaves, or until a further step uses it up, which is assumed to take a second. An H atom that splits off an arriving molecule on a metal is assumed not to return. The layer is one packing in a small periodic cell, on an ideal slab, and a missing molecule repeats in every cell. A real layer has a range of gaps, and boundaries and dirt, and can spread aside to make room. A co-reactant can also change it, as by hydrolysing a silane's remaining ligands. So these numbers don't say whether a real film grows. No barrier in a layer has been checked against a measurement. Forty cases on layers were searched again, from another seed and with twice the effort. In r²SCAN+rVV10, 76 bound states moved by 0.06 eV on average (5% of the binding), and three were lower by 0.2 to 0.9 eV. 126 reactions' tops moved by 0.15 eV (13% of their mean distance from the gas's level): 12 were lower by 0.2 to 1.3 eV, and 14 higher by 0.2 to 1.0. So the fastest rate at 250 °C moved over a hundredfold on 17 of 75 faces. Both searches share their potentials and their rules for sites, and can miss the same path. These are calculated steps on ideal slabs, and no forecast of whether or where a film grows, even where the methods agree. A rule that we built on such steps called 22 of 50 published cases of selective deposition rightly (44%), where always saying “no selectivity” gets 25."], "members": [{"member": "MoO₂Cl₂ [dichlorodioxomolybdenum]", "r²SCAN+rVV10": -0.52, "rev-vdW-DF2": -0.45, "optB88-vdW": -0.67, "HSE06-D3(BJ)": -0.67, "ωB97M-V": -0.55}, {"member": "Ru(EtCp)₂ [bis(ethylcyclopentadienyl)ruthenium]", "r²SCAN+rVV10": -0.74, "rev-vdW-DF2": -0.66, "optB88-vdW": -1.0, "HSE06-D3(BJ)": -0.82, "ωB97M-V": -0.83}], "agreement": {"margin": 0.1, "all methods": {"on_each_member's_sign": {"agree": 2, "disagree": 0}, "on_each_pair's_order": {"agree": 1, "disagree": 0}}, "rev-vdW-DF2 against r²SCAN+rVV10": {"on_each_member's_sign": {"agree": 2, "disagree": 0}, "on_each_pair's_order": {"agree": 1, "disagree": 0}, "mean_difference": 0.075, "mean_absolute_difference_as_percent_of_the_mean_size": 11.9, "mean_absolute_difference_in_changes_between_members_as_percent_of_their_mean_size": 4.5}, "optB88-vdW against r²SCAN+rVV10": {"on_each_member's_sign": {"agree": 2, "disagree": 0}, "on_each_pair's_order": {"agree": 1, "disagree": 0}, "mean_difference": -0.205, "mean_absolute_difference_as_percent_of_the_mean_size": 32.5, "mean_absolute_difference_in_changes_between_members_as_percent_of_their_mean_size": 50.0}, "HSE06-D3(BJ) against r²SCAN+rVV10": {"on_each_member's_sign": {"agree": 2, "disagree": 0}, "on_each_pair's_order": {"agree": 1, "disagree": 0}, "mean_difference": -0.115, "mean_absolute_difference_as_percent_of_the_mean_size": 18.3, "mean_absolute_difference_in_changes_between_members_as_percent_of_their_mean_size": 31.8}, "ωB97M-V against r²SCAN+rVV10": {"on_each_member's_sign": {"agree": 2, "disagree": 0}, "on_each_pair's_order": {"agree": 1, "disagree": 0}, "mean_difference": -0.06, "mean_absolute_difference_as_percent_of_the_mean_size": 9.5, "mean_absolute_difference_in_changes_between_members_as_percent_of_their_mean_size": 27.3}}}, {"quantity": "the energy of the fastest reaction's top on the layer with one molecule missing, from the reactants, in eV", "methods_and_checks": ["Plane-wave PAW DFT on slabs in the DFT code. Learned potentials proposed the structures, r²SCAN+rVV10 converged them, and any other method is a single point on those. Energies have no zero-point terms. Each member has the fastest of its searched reactions, by transition-state theory at 250 °C and 10 Pa, so the sort can change along the series. A product can fall back until its by-product leaves, or until a further step uses it up, which is assumed to take a second. An H atom that splits off an arriving molecule on a metal is assumed not to return. The layer is one packing in a small periodic cell, on an ideal slab, and a missing molecule repeats in every cell. A real layer has a range of gaps, and boundaries and dirt, and can spread aside to make room. A co-reactant can also change it, as by hydrolysing a silane's remaining ligands. So these numbers don't say whether a real film grows. No barrier in a layer has been checked against a measurement. Forty cases on layers were searched again, from another seed and with twice the effort. In r²SCAN+rVV10, 76 bound states moved by 0.06 eV on average (5% of the binding), and three were lower by 0.2 to 0.9 eV. 126 reactions' tops moved by 0.15 eV (13% of their mean distance from the gas's level): 12 were lower by 0.2 to 1.3 eV, and 14 higher by 0.2 to 1.0. So the fastest rate at 250 °C moved over a hundredfold on 17 of 75 faces. Both searches share their potentials and their rules for sites, and can miss the same path. These are calculated steps on ideal slabs, and no forecast of whether or where a film grows, even where the methods agree. A rule that we built on such steps called 22 of 50 published cases of selective deposition rightly (44%), where always saying “no selectivity” gets 25."], "members": [{"member": "MoO₂Cl₂ [dichlorodioxomolybdenum]", "note": "O–H* + MoO₂Cl₂ → O–MoO₂Cl* + HCl.", "r²SCAN+rVV10": 0.22, "rev-vdW-DF2": 0.34, "optB88-vdW": 0.14, "HSE06-D3(BJ)": 0.2, "ωB97M-V": 0.31}, {"member": "Ru(EtCp)₂ [bis(ethylcyclopentadienyl)ruthenium]", "note": "O–H* + Ru(EtCp)₂ → O–Ru(EtCp)* + EtCpH.", "r²SCAN+rVV10": 1.54, "rev-vdW-DF2": 1.64, "optB88-vdW": 1.2, "HSE06-D3(BJ)": 1.75, "ωB97M-V": 1.75}], "agreement": {"margin": 0.1, "all methods": {"on_each_member's_sign": {"agree": 2, "disagree": 0}, "on_each_pair's_order": {"agree": 1, "disagree": 0}}, "rev-vdW-DF2 against r²SCAN+rVV10": {"on_each_member's_sign": {"agree": 2, "disagree": 0}, "on_each_pair's_order": {"agree": 1, "disagree": 0}, "mean_difference": 0.11, "mean_absolute_difference_as_percent_of_the_mean_size": 12.5, "mean_absolute_difference_in_changes_between_members_as_percent_of_their_mean_size": 1.5}, "optB88-vdW against r²SCAN+rVV10": {"on_each_member's_sign": {"agree": 2, "disagree": 0}, "on_each_pair's_order": {"agree": 1, "disagree": 0}, "mean_difference": -0.21, "mean_absolute_difference_as_percent_of_the_mean_size": 23.9, "mean_absolute_difference_in_changes_between_members_as_percent_of_their_mean_size": 19.7}, "HSE06-D3(BJ) against r²SCAN+rVV10": {"on_each_member's_sign": {"agree": 2, "disagree": 0}, "on_each_pair's_order": {"agree": 1, "disagree": 0}, "mean_difference": 0.095, "mean_absolute_difference_as_percent_of_the_mean_size": 13.1, "mean_absolute_difference_in_changes_between_members_as_percent_of_their_mean_size": 17.4}, "ωB97M-V against r²SCAN+rVV10": {"on_each_member's_sign": {"agree": 2, "disagree": 0}, "on_each_pair's_order": {"agree": 1, "disagree": 0}, "mean_difference": 0.15, "mean_absolute_difference_as_percent_of_the_mean_size": 17.0, "mean_absolute_difference_in_changes_between_members_as_percent_of_their_mean_size": 9.1}}}]}